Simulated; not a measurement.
{"material": "F-43m CdS(110) on I-43m Li₃NbO₄(110)", "family": "junctions of semiconductors and insulators", "design": {"substrate": "Li3NbO4", "film": "CdS F-43m", "fit": 1}, "method": "One abrupt interface between two stoichiometric slabs in vacuum, at 0 K, with the film strained to the substrate. Indices are on the axes of each space group's standard setting. Each crystal was relaxed beforehand in r²SCAN+rVV10 in VASP. The learned potential PET-MAD ranked its faces and endings, and with D3 chose the arrangement, and but for magnetic metals and some other magnets set the film's thinning and inner displacements and each slab's far face, which DFT holds as they are. r²SCAN+rVV10 in our DFT code (PAW, 480 eV, dipole correction) relaxed up to 6 Å on each side of the interface, and the same atoms of each slab alone, for up to three pairs of endings. The values are those of the pair with the highest work of separation less the cost of its two cuts, which is the potential's less what the bare slabs gain in DFT. Band edges are those of the unstrained bulk crystals in HSE06, plus any spin–orbit shift from r²SCAN in VASP, lined up by the atoms' potentials in each slab's middle, and followed to the interface along any field there.", "check_against_measurements": {"summary": "The valence offsets were compared with published measurements on 103 pairs, whatever face was measured, and the conduction offsets on 40, many of them derived from measured gaps. They were 0.91 and 0.93 eV off (root mean square). Half of the valence offsets were within 0.38 eV, but 19 missed by over 1 eV, and the worst by 3.9 eV. Sorted afterwards, those with a face that is said to be made neutral by a partly filled plane, or with a warning of a field, did no better than predicting no change, and those with a gap of over 6 eV were about 1.2 eV off. The work and the dipole are unchecked. About a fifth of the library was added after this comparison: most of its magnets, ordered alloys and semimetals, every crystal of over 24 atoms, and those with Pr, Nd or a noble gas.", "properties": {"valence offset": {"bar": "missed, with a mean error in a change of 0.92 eV, against a bar of 0.35 and 1.76 for predicting no change", "least_change_taken_as_resolved": "0.95 eV"}, "conduction offset": {"bar": "missed, with a mean error in a change of 0.70 eV, against a bar of 0.35 and 1.42 for predicting no change", "least_change_taken_as_resolved": "0.95 eV"}}}, "known_limit": "Our DFT code often warns that a k-mesh, which is shifted off Γ, lacks the crystal's symmetry. For 107 bulk crystals with that warning, the HSE06 gaps were within 0.1 eV of VASP's. Its effect on the slabs is untested.", "warnings": ["Only those faces of Li₃NbO₄ that have small cells were tried, so it may have one of lower energy.", "Nothing tests how far the two crystals would react in time, or whether this interface could be grown. Other faces, endings or oxygen contents can give very different values."], "caution": "Some of these results are doubtful; see the notes after them.", "substrate": {"formula": "Li3NbO4", "space_group": "I-43m", "lattice_lengths_A": [8.359, 8.359, 8.359], "face": "(110)", "cells_in_the_ending": 1, "outer_planes_before_relaxing": "Li₂O₂, Li₃NbO₃ at 1.4 Å, O at 1.5 Å, Li₂Nb₂O₄ at 2.9 Å (the cut goes through a plane of Li₄O₄, and leaves it partly filled, with Li₂O₂)", "on_the_relaxed_bare_face": "each element's outermost atom lies at a depth of 0.0 Å for O, 0.2 Å for Li and 1.0 Å for Nb", "hse06_gap_eV": 5.48, "r2scan_rvv10_gap_without_spin_orbit_coupling_eV": 4.44, "spin_orbit_coupling_included": true, "bare_ionisation_energy_eV": 7.25, "bare_electron_affinity_eV": 1.77}, "film": {"formula": "CdS", "space_group": "F-43m", "lattice_lengths_A": [5.862, 5.862, 5.862], "face": "(110)", "cells_in_the_ending": 1, "outer_planes_before_relaxing": "CdS, CdS at 2.1 Å", "on_the_relaxed_bare_face": "each element's outermost atom lies at a depth of 0.0 Å for S and 0.6 Å for Cd", "note": "The lattice lengths are the unstrained crystal's, and the bare levels the strained film's.", "hse06_gap_eV": 2.11, "r2scan_rvv10_gap_without_spin_orbit_coupling_eV": 1.5, "spin_orbit_coupling_included": true, "bare_ionisation_energy_eV": 6.68, "bare_electron_affinity_eV": 4.57}, "fit": "2 cells of CdS(110) on 1 of Li₃NbO₄(110), with [1-12] along [1-1-1], in 49.4 Å² and 140 atoms; the film is strained by +0.8% and +0.8% in the plane and −0.9% along its normal", "values": {"valence_offset_eV": 1.41, "conduction_offset_eV": -1.96, "work_of_separation_J_per_m2": 0.54, "shortest_distance_across_A": 2.23, "interface_dipole_eV": 0.84, "alignment": "straddling (type I), with the lower conduction edge in CdS and the higher valence edge in CdS"}, "standard_errors": {}, "definitions": {"valence_offset_eV": "The film's valence edge less the substrate's.", "conduction_offset_eV": "The film's conduction edge less the substrate's.", "work_of_separation_J_per_m2": "The energy to part the interface into two relaxed slabs, with the film still strained.", "shortest_distance_across_A": "The shortest distance between an atom of the substrate and one of the film.", "interface_dipole_eV": "How far joining raises the film's levels against the substrate's, from where a common vacuum level puts them."}, "search": ["the learned potential PET-MAD, with D3's dispersion, relaxed 30 placings of 2 pairs of endings, and has a work of separation of 0.63 J/m² for this one", "Li₃NbO₄ ends, before relaxing and in one cell of its face, in Li₂O₂, Li₃NbO₃ at 1.4 Å, O at 1.5 Å, Li₂Nb₂O₄ at 2.9 Å (the cut goes through a plane of Li₄O₄, and leaves it partly filled, with Li₂O₂)", "CdS ends, before relaxing and in one cell of its face, in CdS, CdS at 2.1 Å"], "other_endings": ["in the same DFT with Li₃NbO₄ ending in Li₂O₂, Li₃NbO₃ at 1.5 Å, O at 1.7 Å (the cut goes through a plane of Li₄O₄, and leaves it partly filled, with Li₂O₂), which ranks 0.04 J/m² behind: valence offset +2.04 eV, conduction offset −1.33 eV, dipole +1.46 eV and work of separation 0.61 J/m², with a bare ionisation energy of 7.27 eV for Li₃NbO₄ and Cd–O nearest across (its joined cell's furthest atom, of Cd, moved 0.94 Å)"], "bonding": "shortest distance across 2.23 Å (Cd–O, the film's atom first); contacts within 1.17 times their covalent radii and 0.7 Å of both atoms' shortest: Cd–O 2.0 per nm² at 2.23 Å, S–Li 4.0 per nm² at 2.40–2.54 Å", "structure": {"cell_A": [[7.239, 0.0, 0.0], [-2.413, 6.825, 0.0], [0.0, 0.0, 53.76]], "symbols": "O O Li Li Nb Li Li O Li O O O Li Li Nb Nb O O O O O O O Li O Li Li Nb Li Li O O O O Li Li Nb Li Li O Li O O O Li Li Nb Nb O O O O O O O Li O Li Li Nb Li Li O O O O Li Li Nb Li Li O Li O O O Li Li Nb Nb O O O O O O O Li O Li Li Nb Li Li O O Cd S Cd S Cd S Cd S Cd S Cd S Cd S Cd S Cd S Cd S Cd S Cd S Cd S Cd S Cd S Cd S Cd S Cd S Cd S Cd S Cd S Cd S", "substrate_atoms": 96, "positions_from_the_learned_potential_A": [[2.94, 6.77, 6.77], [5.41, 5.03, 6.77], [4.5, 3.43, 6.98], [1.74, 5.38, 6.98], [4.22, 5.96, 7.78], [4.36, 0.78, 8.24], [-0.71, 4.37, 8.24], [3.06, 4.31, 8.0], [1.96, 2.77, 8.44], [5.42, 2.51, 8.27], [0.56, 5.94, 8.28], [0.56, 0.78, 8.3], [1.8, 5.01, 9.63], [4.12, 3.37, 9.62], [-0.38, 6.81, 9.62], [6.55, 1.91, 9.62], [5.59, 0.0, 9.61], [-1.86, 5.27, 9.61], [0.56, 3.34, 9.58], [2.96, 1.64, 9.58], [0.55, 0.78, 10.98], [0.53, 6.02, 11.06], [5.5, 2.5, 11.06], [1.9, 2.68, 11.07], [3.07, 4.34, 11.05], [-0.52, 4.25, 11.25], [4.18, 0.93, 11.25], [4.15, 5.87, 11.27], [1.68, 5.17, 12.48], [4.31, 3.31, 12.48], [5.39, 5.16, 12.49], [3.07, 6.81, 12.49], [0.66, 3.39, 12.64], [2.98, 1.75, 12.64], [-0.51, 6.72, 12.65], [6.51, 1.76, 12.65], [1.73, 2.45, 13.85], [-0.66, 4.34, 13.91], [4.31, 0.83, 13.91], [0.66, 0.93, 14.06], [4.31, 6.1, 14.09], [0.66, 5.92, 14.1], [5.36, 2.59, 14.1], [2.96, 4.19, 14.17], [6.58, 1.55, 15.52], [-0.73, 6.72, 15.52], [4.45, 3.41, 15.52], [1.73, 5.34, 15.52], [0.76, 3.41, 15.52], [2.96, 1.86, 15.52], [2.98, 6.74, 15.52], [5.36, 5.06, 15.52], [2.96, 4.19, 16.87], [5.36, 2.59, 16.94], [0.66, 5.92, 16.94], [4.31, 6.1, 16.95], [0.66, 0.93, 16.98], [4.31, 0.83, 17.13], [-0.66, 4.34, 17.13], [1.73, 2.45, 17.19], [6.51, 1.76, 18.39], [-0.51, 6.72, 18.39], [2.98, 1.75, 18.4], [0.66, 3.39, 18.4], [3.07, 6.81, 18.55], [5.39, 5.16, 18.55], [4.31, 3.31, 18.56], [1.68, 5.17, 18.56], [4.15, 5.87, 19.77], [4.18, 0.93, 19.8], [-0.51, 4.26, 19.79], [3.07, 4.35, 19.99], [1.91, 2.69, 19.98], [5.51, 2.5, 19.97], [0.52, 6.03, 19.99], [0.55, 0.78, 20.06], [1.78, 5.01, 21.42], [4.12, 3.37, 21.42], [-0.39, 6.82, 21.44], [-0.68, 1.93, 21.42], [5.57, 0.01, 21.42], [5.37, 5.27, 21.44], [0.57, 3.35, 21.46], [2.96, 1.65, 21.48], [0.54, 0.79, 22.72], [0.55, 5.94, 22.78], [5.42, 2.55, 22.74], [1.95, 2.77, 22.64], [3.05, 4.33, 23.01], [-0.71, 4.38, 22.85], [4.34, 0.84, 22.78], [4.14, 5.95, 23.21], [1.65, 5.44, 24.21], [4.57, 3.37, 24.16], [5.36, 5.1, 24.34], [2.92, 6.82, 24.2], [-1.41, 4.65, 46.35], [5.55, 2.29, 46.99], [6.7, 1.48, 44.92], [1.84, 2.35, 44.77], [5.5, 4.89, 42.71], [5.48, 2.34, 42.8], [6.67, 1.5, 40.72], [1.82, 2.36, 40.72], [5.46, 4.91, 38.67], [5.44, 2.36, 38.67], [6.67, 1.5, 36.61], [1.82, 2.36, 36.61], [5.46, 4.91, 34.56], [5.44, 2.36, 34.56], [6.67, 1.5, 32.51], [1.82, 2.36, 32.51], [5.48, 4.92, 30.46], [5.45, 2.38, 30.45], [6.63, 1.57, 28.32], [1.83, 2.26, 28.43], [-1.65, 4.91, 26.56], [5.4, 2.41, 26.3], [3.41, 1.24, 46.35], [0.72, 5.71, 46.99], [1.87, 4.89, 44.92], [4.26, 5.76, 44.77], [3.09, 1.47, 42.71], [0.65, 5.76, 42.8], [1.84, 4.91, 40.72], [4.23, 5.78, 40.72], [3.05, 1.5, 38.67], [0.61, 5.78, 38.67], [1.84, 4.91, 36.61], [4.23, 5.78, 36.61], [3.05, 1.5, 34.56], [0.61, 5.78, 34.56], [1.84, 4.91, 32.51], [4.23, 5.78, 32.51], [3.08, 1.46, 30.52], [0.65, 5.74, 30.44], [1.94, 4.79, 28.44], [4.24, 5.84, 28.44], [3.41, 1.12, 26.86], [0.74, 5.57, 26.39]], "relaxed_positions_A": [[2.94, 6.77, 6.77], [5.41, 5.03, 6.77], [4.5, 3.43, 6.98], [1.74, 5.38, 6.98], [4.22, 5.96, 7.78], [4.36, 0.78, 8.24], [-0.71, 4.37, 8.24], [3.06, 4.31, 8.0], [1.96, 2.77, 8.44], [5.42, 2.51, 8.27], [0.56, 5.94, 8.28], [0.56, 0.78, 8.3], [1.8, 5.01, 9.63], [4.12, 3.37, 9.62], [-0.38, 6.81, 9.62], [6.55, 1.91, 9.62], [5.59, 0.0, 9.61], [-1.86, 5.27, 9.61], [0.56, 3.34, 9.58], [2.96, 1.64, 9.58], [0.55, 0.78, 10.98], [0.53, 6.02, 11.06], [5.5, 2.5, 11.06], [1.9, 2.68, 11.07], [3.07, 4.34, 11.05], [-0.52, 4.25, 11.25], [4.18, 0.93, 11.25], [4.15, 5.87, 11.27], [1.68, 5.17, 12.48], [4.31, 3.31, 12.48], [5.39, 5.16, 12.49], [3.07, 6.81, 12.49], [0.66, 3.39, 12.64], [2.98, 1.75, 12.64], [-0.51, 6.72, 12.65], [6.51, 1.76, 12.65], [1.73, 2.45, 13.85], [-0.66, 4.34, 13.91], [4.31, 0.83, 13.91], [0.66, 0.93, 14.06], [4.31, 6.1, 14.09], [0.66, 5.92, 14.1], [5.36, 2.59, 14.1], [2.96, 4.19, 14.17], [6.58, 1.55, 15.52], [-0.73, 6.72, 15.52], [4.45, 3.41, 15.52], [1.73, 5.34, 15.52], [0.76, 3.41, 15.52], [2.96, 1.86, 15.52], [2.98, 6.74, 15.52], [5.36, 5.06, 15.52], [2.96, 4.19, 16.87], [5.36, 2.59, 16.94], [0.66, 5.92, 16.94], [4.31, 6.1, 16.95], [0.66, 0.93, 16.98], [4.31, 0.83, 17.13], [-0.66, 4.34, 17.13], [1.73, 2.45, 17.19], [6.51, 1.76, 18.39], [-0.51, 6.72, 18.39], [2.98, 1.75, 18.4], [0.66, 3.39, 18.4], [3.07, 6.81, 18.55], [5.39, 5.16, 18.55], [4.31, 3.31, 18.56], [1.68, 5.17, 18.56], [4.15, 5.87, 19.77], [4.17, 0.93, 19.8], [-0.51, 4.25, 19.8], [3.07, 4.35, 20.0], [1.91, 2.69, 19.98], [5.51, 2.5, 19.98], [0.51, 6.03, 19.99], [0.54, 0.78, 20.06], [1.77, 5.02, 21.42], [4.13, 3.37, 21.42], [-0.4, 6.81, 21.44], [-0.68, 1.93, 21.43], [5.57, 0.01, 21.43], [5.37, 5.27, 21.45], [0.56, 3.35, 21.46], [2.95, 1.65, 21.48], [0.53, 0.79, 22.74], [0.54, 5.94, 22.78], [5.41, 2.55, 22.75], [1.94, 2.77, 22.65], [3.05, 4.33, 23.02], [-0.7, 4.37, 22.84], [4.32, 0.84, 22.78], [4.14, 5.96, 23.21], [1.66, 5.42, 24.19], [4.54, 3.38, 24.15], [5.35, 5.09, 24.34], [2.92, 6.82, 24.21], [-1.4, 4.65, 46.38], [5.56, 2.28, 47.02], [6.71, 1.47, 44.95], [1.86, 2.34, 44.79], [5.51, 4.88, 42.74], [5.49, 2.33, 42.83], [6.68, 1.49, 40.75], [1.84, 2.36, 40.75], [5.48, 4.9, 38.69], [5.46, 2.36, 38.69], [6.68, 1.49, 36.64], [1.84, 2.36, 36.64], [5.48, 4.9, 34.59], [5.46, 2.36, 34.59], [6.68, 1.49, 32.53], [1.84, 2.36, 32.53], [5.48, 4.92, 30.48], [5.46, 2.37, 30.48], [6.64, 1.57, 28.36], [1.84, 2.26, 28.44], [-1.65, 4.92, 26.56], [5.43, 2.41, 26.32], [3.43, 1.23, 46.38], [0.74, 5.7, 47.02], [1.89, 4.88, 44.95], [4.27, 5.76, 44.79], [3.1, 1.47, 42.74], [0.67, 5.75, 42.83], [1.86, 4.9, 40.75], [4.25, 5.77, 40.75], [3.06, 1.49, 38.69], [0.63, 5.77, 38.69], [1.86, 4.9, 36.64], [4.25, 5.77, 36.64], [3.06, 1.49, 34.59], [0.63, 5.77, 34.59], [1.86, 4.9, 32.53], [4.25, 5.77, 32.53], [3.08, 1.45, 30.53], [0.66, 5.74, 30.47], [1.94, 4.79, 28.47], [4.25, 5.84, 28.45], [3.44, 1.11, 26.87], [0.76, 5.57, 26.4]], "largest_force_eV_per_A": 0.059}, "notes_on_the_results": {"warnings": ["Li₃NbO₄'s bare levels, and so the dipole, are those of its partly filled plane, and may be far from a real surface's. So may the line-up, where the crystals hardly bond."]}, "run_times": ["structure search with the learned potential PET-MAD and D3 (140 atoms): 243 s on 16 vCPUs (Intel Xeon).", "r²SCAN+rVV10 potentials and edges of a bulk crystal in our DFT code, 2 runs (2 to 32 atoms): 9 to 13 s each on 16 vCPUs (AMD EPYC, Intel Xeon).", "HSE06 band edges of a bulk crystal in our DFT code (32 atoms): 17 s on 60 vCPUs (AMD EPYC).", "HSE06 band edges of a bulk crystal in our DFT code (2 atoms): 7 s on 16 vCPUs (Intel Xeon).", "r²SCAN+rVV10 relaxation of a slab in our DFT code, 5 runs (44 to 140 atoms): 52 to 565 s each on 16 vCPUs (AMD EPYC).", "r²SCAN+rVV10 single point of a slab in our DFT code, 5 runs (44 to 140 atoms): 30 to 226 s each on 16 vCPUs (AMD EPYC)."]}